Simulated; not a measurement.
{"formula": "Pt5Sb2", "space_group": "C2/c", "property": "plasma frequency and Fermi velocity", "method": {"name": "r²SCAN", "program": "The DFT code and BoltzTraP2 26.3.1", "known_error": "In our tests on 28 metals, its plasma frequencies missed the measured ones by 13% in the median and were mostly too high, most of all in the magnets Fe and FeSn, at 1.7 and 2.6 times the measured."}, "notes": ["BoltzTraP2 interpolated the bands from 14369 irreducible k-points. The sums over the Fermi surface are at 300 K, without spin–orbit coupling. The plasma frequency is Drude's, unscreened. All electrons are taken to have one mean free path λ, which isn't calculated. Correlations that make electrons heavier are left out."], "values": {"plasma_frequency_eV": 3.21, "rms_fermi_velocity_1e5_m_per_s": 4.01, "resistivity_times_mean_free_path_1e-16_ohm_m2": 21.0, "lowest_plasma_frequency_eV": 2.82, "highest_plasma_frequency_eV": 3.53, "resistivity_times_mean_free_path_along_best_axis_1e-16_ohm_m2": 17.7, "resistivity_times_mean_free_path_along_worst_axis_1e-16_ohm_m2": 24.0}, "structure": {"cell": {"a": 11.796, "b": 6.125, "c": 7.412, "beta": 104.02}, "sites": [["Pt", "4e", 0, 0.1172, 0.25], ["Pt", "8f", 0.1158, 0.2086, 0.6104], ["Pt", "8f", 0.1243, 0.2236, 0.9814], ["Sb", "8f", 0.167, 0.4201, 0.3156]], "relaxed_in": "r²SCAN", "starting_structure": "a guess, made by putting other elements into another crystal's structure, and relaxing or resizing it with learned potentials"}, "ground_state": {"method": "r²SCAN", "program": "dft", "energy_above_hull_meV_per_atom": 11, "magnetic_order": "none"}, "notes_on_the_results": {"notes": ["The plasma frequency is 3.53 eV along b, 3.25 at 8° from the normal to the bc plane and 2.82 at 8° from c, with a root mean square of 3.21. On their own k-mesh, these sums have 0.46 states per eV and atom at the Fermi level.", "The resistivity times λ is 17.7 × 10⁻¹⁶ Ω m² along b, 22.1 at 3° from the normal to the bc plane and 24.0 at 3° from c, with a harmonic mean of 21.0.", "The remaining notes are on the crystal's structure and ground state.", "The crystal lies 11 meV per atom above another structure of this formula, one built by analogy with a form of Pt₅Ge₂, in space group Cmcm."]}, "run_times": {"this_property": ["r²SCAN single point with band energies, 33 runs (14 atoms, 200 k-points): from 17 s (bands at 85 k-points) to 1.8 min (bands at 824 k-points) on 16 vCPUs, summing to 37 min.", "BoltzTraP2, band interpolation and Boltzmann transport, 4 runs (14 atoms, 7 bands): from 2 s (85 irreducible k-points) to 15 s (1,700 irreducible k-points) on 4 vCPUs (AMD EPYC), summing to 25 s.", "BoltzTraP2, band interpolation and Boltzmann transport, 2 runs (14 atoms, 7 bands): 62 s (4,942 irreducible k-points) and 7.7 min (14,369 irreducible k-points) on 32 vCPUs (AMD EPYC).", "Together these used 15 vCPU-hours."]}}